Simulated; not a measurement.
{"formula": "Sr8In2Ge", "space_group": "C2/m", "property": "orbital make-up of the electronic states", "method": {"name": "r²SCAN, with Löwdin's projections of the states", "program": "our DFT code", "known_error": "In our tests on 61 crystals, our DFT code and VASP agreed within 0.05 eV on a centre and 1 point on a share nine times in ten, but another choice of orbitals often changes a share by 10 to 60% of itself, and typically moves a centre by 0.1 eV, or by 0.3 for an early metal's d and 0.7 for a metal's p."}, "notes": ["Our DFT code projects the states on free atoms' orbitals, made orthogonal by Löwdin's method, and our own script averages over energy, so counts and shares are approximate.", "A shell's centre is the mean energy of the middle 80% of its filled states, over all its element's atoms, and its marks are the means around their 10% and 90% points. Its count includes its share of the bonds, so a formally empty shell has one too.", "Energies are from the Fermi level, and states are counted down to −17 eV. A shell may have gaps between its marks, so its centre is a mean and needn't be a level. Weight in a distant band can pull a mark far out, and the centre too.", "Densities of states are of both spins, and are converged to about 5%, except beside narrow peaks and in dips. Those at the Fermi level are averaged over about 0.1 eV, so beside a steep edge they take in its tail.", "The rest of the states lies in shells that aren't named, such as most elements' outer s, or in no orbital, as between the atoms. Most metals' empty p shells aren't projected on, so their neighbours' counts and shares take in part of that weight.", "The empty d shell of Sr is projected on for the shares, and not for the counts.", "The d shell of Sr is wide enough to take in part of the neighbours' states, so its weight at the Fermi level can be too high.", "These states are calculated without spin–orbit coupling, which would split In 5p."], "caution": "The crystal's structure or ground state is in some doubt; see the notes after the results.", "values": {"filled_shells": {"In 5s": {"electrons_per_atom": 1.6, "centre_eV": -5.18, "lower_mark_eV": -5.5, "upper_mark_eV": -3.5}, "In 5p": {"electrons_per_atom": 3.8, "centre_eV": -1.01, "lower_mark_eV": -2.2, "upper_mark_eV": -0.5}, "Ge 4s": {"electrons_per_atom": 1.8, "centre_eV": -7.84, "lower_mark_eV": -8.0, "upper_mark_eV": -6.5}, "Ge 4p": {"electrons_per_atom": 4.2, "centre_eV": -1.56, "lower_mark_eV": -2.4, "upper_mark_eV": -0.8}}, "states_at_the_fermi_level_per_eV_per_atom": 0.35, "mean_states_per_eV_per_atom_in_ranges_from_the_fermi_level": {"−1.5 to 0 eV": 0.76, "−0.3 to 0 eV": 0.32, "0 to 0.3 eV": 0.37, "0 to 1.5 eV": 0.88}, "shares_at_the_fermi_level_percent": {"Sr 4d": 70, "In 5p": 9, "Ge 4p": 5, "In 5s": 1, "the rest": 15}, "states_at_the_fermi_level_per_eV_per_atom_of_its_element": {"Sr 4d": 0.33, "In 5s": 0.016, "In 5p": 0.18, "Ge 4s": 0.017, "Ge 4p": 0.17}}, "structure": {"cell": {"a": 20.401, "b": 5.745, "c": 7.877, "beta": 108.9}, "sites": [["Sr", "4i", 0.0944, 0, 0.4272], ["Sr", "4i", 0.1588, 0, 0.9575], ["Sr", "4i", 0.2894, 0, 0.6941], ["Sr", "4i", 0.4745, 0, 0.2054], ["In", "4i", 0.321, 0, 0.2988], ["Ge", "2a", 0, 0, 0]], "relaxed_in": "r²SCAN", "starting_structure": "a guess, made by putting other elements into a known structure and scaling its cell"}, "ground_state": {"method": "r²SCAN", "program": "our DFT code", "energy_above_hull_meV_per_atom": 38, "magnetic_order": "ferromagnetic"}, "notes_on_the_results": {"notes": ["Within 1.5 eV of the Fermi level the density of states, per eV and atom and averaged over about 0.1 eV, is highest (1.37) at −0.65 eV. It stays above half of that from −1.13 to −0.43 eV. Within 1.5 eV of the Fermi level it is lowest (0.32) at −0.15 eV.", "The remaining notes are on the crystal's structure and ground state.", "DFT often gives a metal weak moments that the real one lacks, so this one's may not be real."]}, "run_times": {"this_property": ["Our DFT code, r²SCAN single point with density of states, 2 runs (11 atoms, 245 k-points, 1,296-point k-mesh for the density of states, spin-polarised): 3.5 to 3.7 min each on 16 vCPUs (AMD EPYC).", "Of these, the runs added for the analysis of the shells (methods run: r²SCAN) used 59 vCPU-minutes.", "Of these, the runs added for the analysis of the Fermi level (methods run: r²SCAN) used 55 vCPU-minutes.", "A calculation may also rest on runs that weren't added for it."]}}